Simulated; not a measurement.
{"reaction": "Ru(tmm)(CO)2 + PH3 → RuH(PH2)(tmm)(CO)2", "what": "Oxidative addition in the gas: the metal inserts into the P–H bond of PH3.", "abbreviations": {"tmm": "trimethylenemethane, C4H6"}, "about": "One reaction of two uncharged molecules in the gas. The first is a precursor for atomic layer or chemical vapour deposition, a fragment of one or the product of its earlier exchanges, and the other a co-reactant, etchant, by-product or radical that it may meet. Such reactions run where doses overlap, and are only analogues of those on a surface. The reaction was listed by rule, so the same pair may react faster in another way, and its molecules may never have been made. Each is taken as a monomer, though some, such as BH3 and many of Al's, dimerise. Formulas show which atoms are joined, and no multiple bonds.", "method": {"program": "PySCF 2.15.1, in Gaussian basis sets with density fitting. Elements beyond Kr have scalar-relativistic core potentials, and lighter ones no relativity.", "search": "The learned potential OrbMol-v2 searched each molecule's shapes, conformers and spins. It sought the path from random guesses with the bonds half made, and by drawing the free molecules together, and followed each saddle down on both sides. Isomers of one complex are taken to interconvert freely.", "structures": "The lowest few forms of each molecule and the lowest path's saddles were relaxed in ωB97X-D3(BJ), in def2-TZVP with def2-SVP on C and H. So were that path's intermediates, and the reactants' complex and the deepest one where the potential binds them by over 34 kJ/mol, in one whole spin. That functional also gave the harmonic vibrations (by finite differences), the dipoles, the Mayer bond orders and the Hirshfeld charges, whose free atoms are spherical, spin-restricted Hartree–Fock ones.", "energies": "Single points on those structures in def2-TZVPD, with no counterpoise correction. ωB97M-V is the main method, and each molecule has the spin that is lowest in it. Open shells are unrestricted, and so is a singlet saddle, pair's complex or molecule with a partly filled d shell, where ωB97X-D3(BJ) finds that lower. Those states were tested for stability only in that functional, from which the others start. The d⁰ molecules of Cr, Ru and Os were tested too, unless a doubt says otherwise, but are taken as open shells only where all four functionals prefer that by 8 kJ/mol or more, since exact exchange favours it. Other singlet molecules are restricted and untested. r²SCAN has no exact exchange, and usually puts barriers too low. Spin–orbit coupling is left out, but for the levels of free O, OH and halogen atoms, which are from separate first-order PBE0 runs in our DFT code.", "thermal_terms": "Ideal gases at 1 bar, of rigid rotors with unscaled harmonic vibrations, each in one conformer. The entropy of modes under about 100 cm⁻¹ is damped by Grimme's formula. All the methods share these terms."}, "known_errors": ["Against measurements on small molecules, ωB97M-V missed three of our five marks. Its reaction enthalpies are off by 7 kJ/mol on average (8%) in 27 cases with no transition metal, which passed, and by 20 (24%) in 14 with one, which missed. Its 16 rates of abstraction are off threefold on average, which passed. Its 12 other rates are off twentyfold, and their changes between like cases by 106%, which missed. The worst are its only two of transition metals: Ti(NMe2)4 with NH3 is ten million times too slow, for no known reason, and Fe(CO)4 with H2, which changes spin, 20,000 times too fast. Its 20 activation energies are off by 7 kJ/mol (42%), which missed. In that order CCSD(T), which lacks that Ti case, is off by 6%, 16%, elevenfold, eightfold and 21%. Four more cases have no calculated rate. Nearly all the rates are of silanes and germanes, and none is of Mo, W, Ru, Rh or Ir, nor of an exchange between centres, a silylation, an addition to an oxo or a transfer of O.", "In 47 random cases with a rate, most of them small, a separate search from other random starts gave one over ten times higher in 1 (2%), by 300,000 times, and over ten times lower in 2.", "DFT refines only the potential's lowest saddle for a stage, unless that fails. "], "caution": "Some of these results are doubtful; see the notes after them.", "molecules": {"Ru(tmm)(CO)2": {"spin": "singlet", "charges_e": ["Ru +0.34"], "dipole_D": 1.52, "symmetry_number": 1}, "PH3": {"spin": "singlet", "reacting_bonds": ["P–H 1.42 Å, order 0.98"], "charges_e": ["P +0.02"], "dipole_D": 0.72, "symmetry_number": 3}, "RuH(PH2)(tmm)(CO)2": {"spin": "triplet", "reacting_bonds": ["Ru–P 2.27 Å, order 1.12", "Ru–H 1.59 Å, order 0.80"], "charges_e": ["Ru +0.22"], "dipole_D": 1.56, "symmetry_number": 1}}, "the_parted_bond_in_the_product": "P–H 2.85 Å, order 0.00", "reaction_enthalpy_at_298_K_kJ_mol": {"ωB97M-V": 92.8, "PW6B95-D3(BJ)": 95.7, "PBE0-D3(BJ)": 71.3, "r²SCAN-D4": 55.6, "range": "40.1 kJ/mol, 51% of their mean size", "signs": "agree"}, "of_which_zero_point_kJ_mol": -3.8, "reaction_entropy_at_298_K_J_mol_K": -126.4, "ωB97M-V_reaction_free_energy_at_1_bar_kJ_mol": {"100 °C": 140.2, "200 °C": 152.8, "300 °C": 164.9, "400 °C": 176.8}, "paths": [{"whole_spin": "singlet", "tries": 288, "path": "None was found, which doesn't show that the reaction is slow.", "lowest_complexes_found": [{"what": "the reactants' complex", "enthalpy_over_the_free_reactants_at_298_K_kJ_mol": {"ωB97M-V": -164.3, "PW6B95-D3(BJ)": -157.5, "PBE0-D3(BJ)": -173.4, "r²SCAN-D4": -168.9, "range": "15.9 kJ/mol, 10% of their mean size", "signs": "agree"}, "entropy_at_298_K_J_mol_K": -157.1, "parting": ["P–H 1.41 Å, order 0.94"], "forming": ["Ru–P 2.28 Å, order 0.82", "Ru–H 3.18 Å, order 0.00"], "charge_on_the_first_reactants_atoms_e": -0.14}]}, {"whole_spin": "triplet", "tries": 256, "path": "The lowest found, which DFT didn't confirm whole, so it has no rate. A lower one may exist.", "stages": [{"no_saddle_in_DFT": "The potential has one between the reactants' complex and the product. DFT converged no saddle from it.", "electronic_energy_of_the_potentials_saddle_over_the_free_reactants_kJ_mol": {"ωB97M-V": 107.1, "PW6B95-D3(BJ)": 108.1, "PBE0-D3(BJ)": 87.2, "r²SCAN-D4": 77.7, "range": "30.4 kJ/mol, 32% of their mean size", "signs": "agree"}}]}], "doubts": ["Some of these results are doubtful; see the notes after them."], "notes_on_the_results": {"caution": ["No singlet minimum was found for RuH(PH2)(tmm)(CO)2. In ωB97X-D3(BJ) every such start rearranged, the best to a form at least 229 kJ/mol lower, in which a new C–H bond has formed. So the values below are for a high-lying triplet, and not for what the pair would really form."], "doubts": ["In ωB97X-D3(BJ) RuH(PH2)(tmm)(CO)2 has a singlet form at least 229 kJ/mol lower, in which a new C–H bond has formed, so it may not last.", "At 100 °C and 1 bar a complex's free energy in ωB97M-V is 105 kJ/mol under both the free reactants' and the products'. So once collisions have cooled it the pair can be held there."]}, "run_times": ["search over shapes, conformers and spins, with the learned potential OrbMol-v2, 3 runs (4 to 19 atoms): 14 to 221 s each on 4 vCPUs (AMD EPYC, Intel Xeon).", "ωB97X-D3(BJ) relaxations and vibrations, and single points in four functionals, in PySCF, 2 runs (15 to 19 atoms): 1,134 to 6,097 s each on 8 vCPUs (AMD EPYC).", "ωB97X-D3(BJ) relaxations and vibrations, and single points in four functionals, in PySCF (4 atoms): 21 s on 4 vCPUs (AMD EPYC).", "search for a reaction's path, with the learned potential OrbMol-v2, 4 runs (19 atoms): 733 to 1,217 s each on 16 vCPUs (AMD EPYC).", "ωB97X-D3(BJ) relaxation of a complex, its vibrations, and single points in four functionals, in PySCF (19 atoms): 3,287 s on 8 vCPUs (AMD EPYC).", "ωB97X-D3(BJ) saddle search and vibrations, and single points in four functionals, in PySCF (19 atoms): 19,316 s on 8 vCPUs (Intel Xeon)."]}